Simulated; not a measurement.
{"material": "R-3m RbNdS₂(10-14) on F-43m AlSb(110)", "family": "junctions of semiconductors and insulators", "design": {"substrate": "AlSb", "film": "RbNdS2", "fit": 1}, "method": "One abrupt interface between two stoichiometric slabs in vacuum, at 0 K, with the film strained to the substrate. Indices are on the axes of each space group's standard setting. Each crystal was relaxed beforehand in r²SCAN+rVV10 in VASP. The learned potential PET-MAD ranked its faces and endings, and with D3 chose the arrangement, and but for magnetic metals and some other magnets set the film's thinning and inner displacements and each slab's far face, which DFT holds as they are. r²SCAN+rVV10 in our DFT code (PAW, 480 eV, dipole correction) relaxed up to 6 Å on each side of the interface, and the same atoms of each slab alone, for up to three pairs of endings. The values are those of the pair with the highest work of separation less the cost of its two cuts, which is the potential's less what the bare slabs gain in DFT. Band edges are those of the unstrained bulk crystals in HSE06, plus any spin–orbit shift from r²SCAN in VASP, lined up by the atoms' potentials in each slab's middle, and followed to the interface along any field there.", "check_against_measurements": {"summary": "The valence offsets were compared with published measurements on 103 pairs, whatever face was measured, and the conduction offsets on 40, many of them derived from measured gaps. They were 0.91 and 0.93 eV off (root mean square). Half of the valence offsets were within 0.38 eV, but 19 missed by over 1 eV, and the worst by 3.9 eV. Sorted afterwards, those with a face that is said to be made neutral by a partly filled plane, or with a warning of a field, did no better than predicting no change, and those with a gap of over 6 eV were about 1.2 eV off. The work and the dipole are unchecked. About a fifth of the library was added after this comparison: most of its magnets, ordered alloys and semimetals, every crystal of over 24 atoms, and those with Pr, Nd or a noble gas.", "properties": {"valence offset": {"bar": "missed, with a mean error in a change of 0.92 eV, against a bar of 0.35 and 1.76 for predicting no change", "least_change_taken_as_resolved": "0.95 eV"}, "conduction offset": {"bar": "missed, with a mean error in a change of 0.70 eV, against a bar of 0.35 and 1.42 for predicting no change", "least_change_taken_as_resolved": "0.95 eV"}}}, "known_limit": "Our DFT code often warns that a k-mesh, which is shifted off Γ, lacks the crystal's symmetry. For 107 bulk crystals with that warning, the HSE06 gaps were within 0.1 eV of VASP's. Its effect on the slabs is untested.", "warnings": ["The 4f electrons of Nd are held in the core, as for a trivalent atom, by pslibrary's PAW files with an added f projector that was set by agreement with VASP.", "In real RbNdS₂, 4f levels can lie inside this gap, which may then be narrower, and neither code has them.", "Nothing tests how far the two crystals would react in time, or whether this interface could be grown. Other faces, endings or oxygen contents can give very different values."], "substrate": {"formula": "AlSb", "space_group": "F-43m", "lattice_lengths_A": [6.165, 6.165, 6.165], "face": "(110)", "cells_in_the_ending": 1, "outer_planes_before_relaxing": "AlSb, AlSb at 2.2 Å", "on_the_relaxed_bare_face": "each element's outermost atom lies at a depth of 0.0 Å for Sb and 0.8 Å for Al", "hse06_gap_eV": 1.55, "r2scan_rvv10_gap_without_spin_orbit_coupling_eV": 1.45, "spin_orbit_coupling_included": true, "bare_ionisation_energy_eV": 5.07, "bare_electron_affinity_eV": 3.51}, "film": {"formula": "RbNdS2", "space_group": "R-3m", "lattice_lengths_A": [4.196, 4.196, 22.913], "face": "(10-14)", "cells_in_the_ending": 1, "outer_planes_before_relaxing": "RbNdS, S at 0.4 Å", "on_the_relaxed_bare_face": "each element's outermost atom lies at a depth of 0.0 Å for Rb, 0.1 Å for S and 0.5 Å for Nd", "note": "The lattice lengths are the unstrained crystal's, and the bare levels the strained film's.", "hse06_gap_eV": 3.08, "r2scan_rvv10_gap_without_spin_orbit_coupling_eV": 2.53, "spin_orbit_coupling_included": true, "bare_ionisation_energy_eV": 5.02, "bare_electron_affinity_eV": 1.95}, "fit": "3 cells of RbNdS₂(10-14) on 4 of AlSb(110), with [20-2-1] along [1-10], in 107.5 Å² and 160 atoms; the film is strained by −2.0% and −3.6% in the plane and +1.7% along its normal", "values": {"valence_offset_eV": -1.64, "conduction_offset_eV": -0.12, "work_of_separation_J_per_m2": 0.52, "shortest_distance_across_A": 2.34, "interface_dipole_eV": -1.69, "alignment": "between types I and II, as the two conduction edges are nearly level"}, "standard_errors": {}, "definitions": {"valence_offset_eV": "The film's valence edge less the substrate's.", "conduction_offset_eV": "The film's conduction edge less the substrate's.", "work_of_separation_J_per_m2": "The energy to part the interface into two relaxed slabs, with the film still strained.", "shortest_distance_across_A": "The shortest distance between an atom of the substrate and one of the film.", "interface_dipole_eV": "How far joining raises the film's levels against the substrate's, from where a common vacuum level puts them."}, "search": ["the learned potential PET-MAD, with D3's dispersion, relaxed 32 placings, and has a work of separation of 0.54 J/m² for this one", "AlSb ends, before relaxing and in one cell of its face, in AlSb, AlSb at 2.2 Å", "RbNdS₂ ends, before relaxing and in one cell of its face, in RbNdS, S at 0.4 Å", "the potential has no spin, and was given La in place of Nd"], "other_endings": [], "bonding": "shortest distance across 2.34 Å (S–Al, the film's atom first); contacts within 1.17 times their covalent radii and 0.7 Å of both atoms' shortest: S–Al 1.9 per nm² at 2.34–2.36 Å, Nd–Sb 1.9 per nm² at 3.21–3.30 Å, Rb–Sb 2.8 per nm² at 3.41–3.67 Å", "structure": {"cell_A": [[8.719, 0.0, 0.0], [0.0, 12.33, 0.0], [0.0, 0.0, 56.0]], "symbols": "Al Sb Al Sb Al Sb Al Sb Al Sb Al Sb Al Sb Al Sb Al Sb Al Sb Al Sb Al Sb Al Sb Al Sb Al Sb Al Sb Al Sb Al Sb Al Sb Al Sb Al Sb Al Sb Al Sb Al Sb Al Sb Al Sb Al Sb Al Sb Al Sb Al Sb Al Sb Al Sb Al Sb Al Sb Al Sb Al Sb Al Sb Al Sb Al Sb Al Sb Al Sb Al Sb Al Sb Al Sb S Rb Nd S S Rb Nd S S Rb Nd S S Rb Nd S S Rb Nd S S Rb Nd S S Rb Nd S S Rb Nd S S Rb Nd S S Rb Nd S S Rb Nd S S Rb Nd S S Rb Nd S S Rb Nd S S Rb Nd S S Rb Nd S S Rb Nd S S Rb Nd S", "substrate_atoms": 88, "positions_from_the_learned_potential_A": [[8.71, 0.49, 8.14], [2.18, 1.73, 7.33], [2.18, 3.06, 9.66], [0.0, 4.61, 9.79], [8.72, 0.02, 11.95], [2.18, 1.57, 11.91], [2.18, 3.08, 14.11], [0.0, 4.62, 14.11], [0.0, 0.0, 16.29], [2.18, 1.54, 16.29], [2.18, 3.08, 18.47], [0.0, 4.62, 18.47], [0.0, 0.0, 20.65], [2.18, 1.54, 20.65], [2.18, 3.08, 22.83], [0.0, 4.62, 22.83], [8.71, 0.02, 25.0], [2.15, 1.59, 25.01], [2.06, 2.99, 27.3], [0.01, 4.71, 27.44], [8.68, 12.16, 29.47], [2.12, 1.49, 29.49], [8.71, 6.65, 8.14], [2.18, 7.9, 7.33], [2.18, 9.22, 9.66], [0.0, 10.77, 9.79], [8.72, 6.19, 11.95], [2.18, 7.74, 11.91], [2.18, 9.25, 14.11], [0.0, 10.79, 14.11], [0.0, 6.17, 16.29], [2.18, 7.71, 16.29], [2.18, 9.25, 18.47], [0.0, 10.79, 18.47], [0.0, 6.17, 20.65], [2.18, 7.71, 20.65], [2.18, 9.25, 22.83], [0.0, 10.79, 22.83], [0.01, 6.1, 25.09], [2.17, 7.66, 24.97], [2.15, 9.25, 27.1], [0.0, 10.81, 27.16], [8.7, 6.61, 29.5], [2.26, 7.97, 29.38], [4.35, 0.49, 8.14], [6.54, 1.73, 7.33], [6.54, 3.06, 9.66], [4.36, 4.61, 9.79], [4.36, 0.02, 11.95], [6.54, 1.57, 11.91], [6.54, 3.08, 14.11], [4.36, 4.62, 14.11], [4.36, 0.0, 16.29], [6.54, 1.54, 16.29], [6.54, 3.08, 18.47], [4.36, 4.62, 18.47], [4.36, 0.0, 20.65], [6.54, 1.54, 20.65], [6.54, 3.08, 22.83], [4.36, 4.62, 22.83], [4.35, 0.08, 24.94], [6.56, 1.59, 25.03], [6.63, 3.06, 27.28], [4.33, 4.44, 27.18], [4.35, 0.37, 28.77], [6.57, 1.59, 29.49], [4.35, 6.65, 8.14], [6.54, 7.9, 7.33], [6.54, 9.22, 9.66], [4.36, 10.77, 9.79], [4.36, 6.19, 11.95], [6.54, 7.74, 11.91], [6.54, 9.25, 14.11], [4.36, 10.79, 14.11], [4.36, 6.17, 16.29], [6.54, 7.71, 16.29], [6.54, 9.25, 18.47], [4.36, 10.79, 18.47], [4.36, 6.17, 20.65], [6.54, 7.71, 20.65], [6.54, 9.25, 22.83], [4.36, 10.79, 22.83], [4.34, 6.11, 25.03], [6.54, 7.64, 24.95], [6.56, 9.31, 26.99], [4.35, 10.77, 27.02], [4.3, 6.61, 28.61], [6.43, 7.95, 29.22], [4.01, 4.54, 48.63], [1.53, 6.6, 48.67], [5.82, 6.6, 48.28], [7.81, 8.65, 48.2], [5.95, 6.59, 45.47], [3.52, 8.65, 45.29], [7.93, 8.65, 45.3], [1.13, 6.59, 45.05], [7.91, 4.56, 42.37], [5.5, 6.58, 42.11], [1.14, 6.57, 42.11], [3.08, 8.59, 41.86], [1.07, 6.62, 39.25], [7.37, 8.63, 38.99], [3.02, 8.63, 38.99], [4.96, 6.54, 38.73], [2.99, 4.53, 36.11], [0.62, 6.49, 35.55], [4.92, 6.58, 35.76], [6.94, 8.62, 35.3], [4.81, 6.56, 32.87], [2.48, 4.42, 31.62], [6.66, 8.64, 32.39], [8.61, 6.42, 31.84], [4.01, 8.65, 48.63], [1.53, 10.71, 48.67], [5.82, 10.71, 48.28], [7.81, 0.43, 48.2], [5.95, 10.7, 45.47], [3.52, 0.43, 45.29], [7.93, 0.43, 45.3], [1.13, 10.7, 45.05], [7.91, 8.67, 42.37], [5.5, 10.69, 42.11], [1.14, 10.68, 42.11], [3.08, 0.37, 41.86], [1.07, 10.73, 39.25], [7.37, 0.41, 38.99], [3.02, 0.41, 38.99], [4.96, 10.65, 38.73], [2.95, 8.64, 36.05], [0.54, 10.69, 36.0], [4.95, 10.66, 35.78], [6.86, 0.39, 35.53], [4.84, 10.7, 32.9], [2.27, 8.72, 32.73], [6.76, 0.52, 32.63], [8.53, 10.87, 31.42], [4.01, 0.43, 48.63], [1.53, 2.49, 48.67], [5.82, 2.49, 48.28], [7.81, 4.54, 48.2], [5.95, 2.48, 45.47], [3.52, 4.54, 45.29], [7.93, 4.54, 45.3], [1.13, 2.48, 45.05], [7.91, 0.45, 42.37], [5.5, 2.47, 42.11], [1.14, 2.46, 42.11], [3.08, 4.48, 41.86], [1.07, 2.51, 39.25], [7.37, 4.52, 38.99], [3.02, 4.52, 38.99], [4.96, 2.43, 38.73], [2.97, 0.36, 36.08], [0.55, 2.49, 35.9], [4.88, 2.46, 35.83], [6.84, 4.54, 35.49], [4.74, 2.47, 33.0], [2.32, 0.35, 32.76], [6.73, 4.4, 32.61], [8.69, 2.51, 32.77]], "relaxed_positions_A": [[8.71, 0.49, 8.14], [2.18, 1.73, 7.33], [2.18, 3.06, 9.66], [0.0, 4.61, 9.79], [8.72, 0.02, 11.95], [2.18, 1.57, 11.91], [2.18, 3.08, 14.11], [0.0, 4.62, 14.11], [0.0, 0.0, 16.29], [2.18, 1.54, 16.29], [2.18, 3.08, 18.47], [0.0, 4.62, 18.47], [0.0, 0.0, 20.65], [2.18, 1.54, 20.65], [2.18, 3.08, 22.83], [0.0, 4.62, 22.83], [8.71, 0.01, 25.01], [2.14, 1.58, 25.01], [2.06, 2.99, 27.29], [-0.01, 4.7, 27.45], [8.65, 12.17, 29.49], [2.07, 1.52, 29.5], [8.71, 6.65, 8.14], [2.18, 7.9, 7.33], [2.18, 9.22, 9.66], [0.0, 10.77, 9.79], [8.72, 6.19, 11.95], [2.18, 7.74, 11.91], [2.18, 9.25, 14.11], [0.0, 10.79, 14.11], [0.0, 6.17, 16.29], [2.18, 7.71, 16.29], [2.18, 9.25, 18.47], [0.0, 10.79, 18.47], [0.0, 6.17, 20.65], [2.18, 7.71, 20.65], [2.18, 9.25, 22.83], [0.0, 10.79, 22.83], [-0.01, 6.09, 25.1], [2.16, 7.66, 24.97], [2.15, 9.25, 27.1], [-0.01, 10.8, 27.19], [8.66, 6.6, 29.51], [2.21, 7.97, 29.39], [4.35, 0.49, 8.14], [6.54, 1.73, 7.33], [6.54, 3.06, 9.66], [4.36, 4.61, 9.79], [4.36, 0.02, 11.95], [6.54, 1.57, 11.91], [6.54, 3.08, 14.11], [4.36, 4.62, 14.11], [4.36, 0.0, 16.29], [6.54, 1.54, 16.29], [6.54, 3.08, 18.47], [4.36, 4.62, 18.47], [4.36, 0.0, 20.65], [6.54, 1.54, 20.65], [6.54, 3.08, 22.83], [4.36, 4.62, 22.83], [4.34, 0.07, 24.96], [6.55, 1.58, 25.03], [6.61, 3.05, 27.29], [4.32, 4.46, 27.19], [4.31, 0.36, 28.83], [6.54, 1.58, 29.52], [4.35, 6.65, 8.14], [6.54, 7.9, 7.33], [6.54, 9.22, 9.66], [4.36, 10.77, 9.79], [4.36, 6.19, 11.95], [6.54, 7.74, 11.91], [6.54, 9.25, 14.11], [4.36, 10.79, 14.11], [4.36, 6.17, 16.29], [6.54, 7.71, 16.29], [6.54, 9.25, 18.47], [4.36, 10.79, 18.47], [4.36, 6.17, 20.65], [6.54, 7.71, 20.65], [6.54, 9.25, 22.83], [4.36, 10.79, 22.83], [4.34, 6.12, 25.03], [6.53, 7.65, 24.97], [6.54, 9.3, 27.05], [4.34, 10.77, 27.05], [4.28, 6.58, 28.7], [6.4, 7.95, 29.29], [4.14, 4.56, 48.49], [1.66, 6.61, 48.53], [5.95, 6.61, 48.14], [7.94, 8.67, 48.06], [6.08, 6.61, 45.33], [3.65, 8.66, 45.16], [8.06, 8.66, 45.16], [1.26, 6.61, 44.91], [8.04, 4.58, 42.23], [5.63, 6.59, 41.97], [1.27, 6.59, 41.97], [3.21, 8.61, 41.72], [1.2, 6.63, 39.11], [7.5, 8.65, 38.85], [3.14, 8.65, 38.85], [5.09, 6.55, 38.6], [3.07, 4.54, 36.02], [0.66, 6.51, 35.55], [4.95, 6.59, 35.68], [6.95, 8.63, 35.27], [4.84, 6.57, 32.85], [2.47, 4.42, 31.71], [6.65, 8.65, 32.42], [8.59, 6.43, 31.87], [4.14, 8.67, 48.49], [1.66, 10.72, 48.53], [5.95, 10.72, 48.14], [7.94, 0.45, 48.06], [6.08, 10.72, 45.33], [3.65, 0.44, 45.16], [8.06, 0.44, 45.16], [1.26, 10.72, 44.91], [8.04, 8.69, 42.23], [5.63, 10.7, 41.97], [1.27, 10.7, 41.97], [3.21, 0.39, 41.72], [1.2, 10.74, 39.11], [7.5, 0.43, 38.85], [3.14, 0.43, 38.85], [5.09, 10.66, 38.6], [3.04, 8.65, 35.99], [0.59, 10.71, 35.87], [5.0, 10.68, 35.71], [6.89, 0.4, 35.48], [4.88, 10.72, 32.87], [2.31, 8.74, 32.71], [6.76, 0.54, 32.64], [8.49, 10.89, 31.45], [4.14, 0.45, 48.49], [1.66, 2.5, 48.53], [5.95, 2.5, 48.14], [7.94, 4.56, 48.06], [6.08, 2.5, 45.33], [3.65, 4.55, 45.16], [8.06, 4.55, 45.16], [1.26, 2.5, 44.91], [8.04, 0.47, 42.23], [5.63, 2.48, 41.97], [1.27, 2.48, 41.97], [3.21, 4.5, 41.72], [1.2, 2.52, 39.11], [7.5, 4.54, 38.85], [3.14, 4.54, 38.85], [5.09, 2.44, 38.6], [3.05, 0.38, 36.01], [0.6, 2.5, 35.83], [4.94, 2.47, 35.76], [6.87, 4.55, 35.47], [4.78, 2.49, 32.97], [2.35, 0.37, 32.74], [6.75, 4.42, 32.7], [8.67, 2.5, 32.73]], "largest_force_eV_per_A": 0.023}, "notes_on_the_results": {"warnings": ["In the slab of RbNdS₂, the elements' potentials have shifted from the bulk's by amounts that differ by 0.29 eV, and their mean places its edges."]}, "run_times": ["structure search with the learned potential PET-MAD and D3 (160 atoms): 246 s on 16 vCPUs (AMD EPYC).", "r²SCAN+rVV10 potentials and edges of a bulk crystal in our DFT code, 2 runs (2 to 4 atoms): 6 to 8 s each on 16 vCPUs (AMD EPYC).", "HSE06 band edges of a bulk crystal in our DFT code (2 atoms): 15 s on 16 vCPUs (AMD EPYC).", "HSE06 band edges of a bulk crystal in our DFT code (4 atoms): 14 s on 16 vCPUs (AMD EPYC).", "r²SCAN+rVV10 relaxation of a slab in our DFT code, 3 runs (72 to 160 atoms): 50 to 814 s each on 16 vCPUs (AMD EPYC, Intel Xeon).", "r²SCAN+rVV10 single point of a slab in our DFT code, 3 runs (72 to 160 atoms): 27 to 223 s each on 16 vCPUs (AMD EPYC)."]}